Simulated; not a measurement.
{"reaction": "Pt(CH3)2(cod) + HF → PtH(CH3)2(cod)F", "what": "Oxidative addition in the gas: the metal inserts into the F–H bond of HF.", "abbreviations": {"cod": "1,5-cyclooctadiene, C8H12"}, "about": "One reaction of two uncharged molecules in the gas. The first is a precursor for atomic layer or chemical vapour deposition, a fragment of one or the product of its earlier exchanges, and the other a co-reactant, etchant, by-product or radical that it may meet. Such reactions run where doses overlap, and are only analogues of those on a surface. The reaction was listed by rule, so the same pair may react faster in another way, and its molecules may never have been made. Each is taken as a monomer, though some, such as BH3 and many of Al's, dimerise. Formulas show which atoms are joined, and no multiple bonds.", "method": {"program": "PySCF 2.15.1, in Gaussian basis sets with density fitting. Elements beyond Kr have scalar-relativistic core potentials, and lighter ones no relativity.", "search": "The learned potential OrbMol-v2 searched each molecule's shapes, conformers and spins. It sought the path from random guesses with the bonds half made, and by drawing the free molecules together, and followed each saddle down on both sides. Isomers of one complex are taken to interconvert freely.", "structures": "The lowest few forms of each molecule and the lowest path's saddles were relaxed in ωB97X-D3(BJ), in def2-TZVP with def2-SVP on C and H. So were that path's intermediates, and the reactants' complex and the deepest one where the potential binds them by over 34 kJ/mol, in one whole spin. That functional also gave the harmonic vibrations (by finite differences), the dipoles, the Mayer bond orders and the Hirshfeld charges, whose free atoms are spherical, spin-restricted Hartree–Fock ones.", "energies": "Single points on those structures in def2-TZVPD, with no counterpoise correction. ωB97M-V is the main method, and each molecule has the spin that is lowest in it. Open shells are unrestricted, and so is a singlet saddle, pair's complex or molecule with a partly filled d shell, where ωB97X-D3(BJ) finds that lower. Those states were tested for stability only in that functional, from which the others start. The d⁰ molecules of Cr, Ru and Os were tested too, unless a doubt says otherwise, but are taken as open shells only where all four functionals prefer that by 8 kJ/mol or more, since exact exchange favours it. Other singlet molecules are restricted and untested. r²SCAN has no exact exchange, and usually puts barriers too low. Spin–orbit coupling is left out, but for the levels of free O, OH and halogen atoms, which are from separate first-order PBE0 runs in our DFT code.", "thermal_terms": "Ideal gases at 1 bar, of rigid rotors with unscaled harmonic vibrations, each in one conformer. The entropy of modes under about 100 cm⁻¹ is damped by Grimme's formula. All the methods share these terms.", "rates": "Transition-state theory from the free reactants over each saddle, with Eckart's tunnelling. That is in series with their meeting, as hard spheres 5 Å across, and with the products' parting, by detailed balance with such a meeting (or for a single product, with its falling apart at kT/h). They're forward rates, in the limit of high pressure, with any complex in a steady state. An error of 10 kJ/mol changes one eightfold at 300 °C. The shared entropies' error can be tenfold too, and isn't in the spread."}, "known_errors": ["Against measurements on small molecules, ωB97M-V missed three of our five marks. Its reaction enthalpies are off by 7 kJ/mol on average (8%) in 27 cases with no transition metal, which passed, and by 20 (24%) in 14 with one, which missed. Its 16 rates of abstraction are off threefold on average, which passed. Its 12 other rates are off twentyfold, and their changes between like cases by 106%, which missed. The worst are its only two of transition metals: Ti(NMe2)4 with NH3 is ten million times too slow, for no known reason, and Fe(CO)4 with H2, which changes spin, 20,000 times too fast. Its 20 activation energies are off by 7 kJ/mol (42%), which missed. In that order CCSD(T), which lacks that Ti case, is off by 6%, 16%, elevenfold, eightfold and 21%. Four more cases have no calculated rate. Nearly all the rates are of silanes and germanes, and none is of Mo, W, Ru, Rh or Ir, nor of an exchange between centres, a silylation, an addition to an oxo or a transfer of O.", "In 47 random cases with a rate, most of them small, a separate search from other random starts gave one over ten times higher in 1 (2%), by 300,000 times, and over ten times lower in 2.", "DFT refines only the potential's lowest saddle for a stage, unless that fails. "], "molecules": {"Pt(CH3)2(cod)": {"spin": "singlet", "charges_e": ["Pt +0.36"], "dipole_D": 3.82, "symmetry_number": 2}, "HF": {"spin": "singlet", "reacting_bonds": ["F–H 0.93 Å, order 0.97"], "charges_e": ["F -0.22"], "dipole_D": 1.9, "symmetry_number": 1}, "PtH(CH3)2(cod)F": {"spin": "singlet", "reacting_bonds": ["Pt–F 2.07 Å, order 0.54", "Pt–H 1.55 Å, order 0.86"], "charges_e": ["Pt +0.50"], "dipole_D": 5.33, "symmetry_number": 1}}, "the_parted_bond_in_the_product": "F–H 3.61 Å, order 0.07", "reaction_enthalpy_at_298_K_kJ_mol": {"ωB97M-V": 45.6, "PW6B95-D3(BJ)": 52.7, "PBE0-D3(BJ)": 58.4, "r²SCAN-D4": 31.2, "range": "27.2 kJ/mol, 58% of their mean size", "signs": "agree"}, "of_which_zero_point_kJ_mol": 10.6, "reaction_entropy_at_298_K_J_mol_K": -138.4, "ωB97M-V_reaction_free_energy_at_1_bar_kJ_mol": {"100 °C": 97.4, "200 °C": 111.4, "300 °C": 125.5, "400 °C": 139.5}, "paths": [{"whole_spin": "singlet", "tries": 256, "path": "The lowest found. A lower one may exist.", "another_search": "Those tries were in two searches, of which the other found no path.", "stages": [{"saddle_between": "the reactants' complex and the product, by descents on the potential, whose saddle is like this one", "imaginary_mode_cm-1": "1118i", "enthalpy_over_the_free_reactants_at_298_K_kJ_mol": {"ωB97M-V": 174.4, "PBE0-D3(BJ)": 178.4, "r²SCAN-D4": 153.3, "range": "25.1 kJ/mol, 15% of their mean size", "signs": "agree"}, "of_which_zero_point_kJ_mol": -1.5, "entropy_at_298_K_J_mol_K": -123.2, "parting": ["F–H 1.36 Å, order 0.31"], "forming": ["Pt–F 2.25 Å, order 0.29", "Pt–H 1.59 Å, order 0.63"], "charge_on_the_first_reactants_atoms_e": 0.26, "structure_Å": "Pt 0.00 0.00 0.00; C 1.27 0.45 -1.52; H 1.96 1.21 -1.13; H 0.77 0.84 -2.42; H 1.85 -0.45 -1.80; C -1.02 -1.02 -1.45; H -0.36 -1.74 -1.96; H -1.89 -1.57 -1.05; H -1.38 -0.31 -2.20; C -1.62 -1.01 1.51; H -2.53 -0.70 0.98; C -0.94 -0.03 2.17; H -1.37 0.98 2.13; C 0.22 -0.15 3.12; H -0.16 -0.09 4.15; H 0.84 0.75 2.97; C 1.11 -1.40 2.98; H 0.60 -2.29 3.37; H 1.99 -1.26 3.62; C 1.58 -1.67 1.57; H 2.52 -1.19 1.27; C 0.97 -2.46 0.67; H 1.47 -2.61 -0.29; C -0.33 -3.21 0.84; H -0.13 -4.20 1.29; H -0.73 -3.41 -0.16; C -1.43 -2.51 1.68; H -1.26 -2.71 2.75; H -2.38 -3.00 1.44; F 0.63 1.96 0.89; H -0.29 1.56 -0.02"}], "lowest_complexes_found": [{"what": "the reactants' complex", "enthalpy_over_the_free_reactants_at_298_K_kJ_mol": {"ωB97M-V": -30.8, "PW6B95-D3(BJ)": -29.1, "PBE0-D3(BJ)": -31.9, "r²SCAN-D4": -35.6, "range": "6.5 kJ/mol, 20% of their mean size", "signs": "agree"}, "entropy_at_298_K_J_mol_K": -117.6, "parting": ["F–H 0.95 Å, order 0.85"], "forming": ["Pt–F 3.19 Å, order 0.08", "Pt–H 2.28 Å, order 0.07"], "charge_on_the_first_reactants_atoms_e": 0.1}]}], "rates": {"°C": [100, 200, 300, 400], "log10_rate_constant_cm3_per_molecule_and_s": {"ωB97M-V": [-36.9, -31.8, -28.4, -26.0], "PBE0-D3(BJ)": [-37.5, -32.2, -28.8, -26.3], "r²SCAN-D4": [-34.0, -29.5, -26.5, -24.4], "range": [3.5, 2.7, 2.3, 1.9]}, "ωB97M-V_log10_chance_per_collision": [-27.6, -22.6, -19.2, -16.8], "ωB97M-V_limited_at_300_°C_by": "a saddle", "ωB97M-V_tunnelling_factor_at_the_highest_saddle": [2.5, 1.7, 1.4, 1.3]}, "doubts": ["A single product has to lose its energy in collisions, so at a reactor's low pressure the rate can be far lower, or the product may fall apart in another way.", "Some of these results are doubtful; see the notes after them."], "notes_on_the_results": {"doubts": ["The singlet saddle didn't converge in PW6B95-D3(BJ).", "Only one of the two searches found the lowest saddle, and it found no other near it. So this pair's saddles are easily missed, and a far lower one may exist.", "The product's values are for its lowest isomer, whose new ligands are 170° apart. The path may end in a higher isomer that has them side by side, and no way between the two was sought."]}, "run_times": ["search over shapes, conformers and spins, with the learned potential OrbMol-v2, 2 runs (29 to 31 atoms): 160 to 180 s each on 16 vCPUs (AMD EPYC).", "ωB97X-D3(BJ) relaxations and vibrations, and single points in four functionals, in PySCF (29 atoms): 2,460 s on 8 vCPUs (AMD EPYC).", "search over shapes, conformers and spins, with the learned potential OrbMol-v2 (2 atoms): 12 s on 4 vCPUs (AMD EPYC).", "ωB97X-D3(BJ) relaxations and vibrations, and single points in four functionals, in PySCF (2 atoms): 10 s on 4 vCPUs (AMD EPYC).", "ωB97X-D3(BJ) relaxations and vibrations, and single points in four functionals, in PySCF (31 atoms): 3,940 s on 16 vCPUs (Intel Xeon).", "search for a reaction's path, with the learned potential OrbMol-v2, 2 runs (31 atoms): 1,980 to 2,640 s each on 16 vCPUs (AMD EPYC).", "ωB97X-D3(BJ) relaxation of a complex, its vibrations, and single points in four functionals, in PySCF, 2 runs (31 atoms): 3,179 to 3,745 s each on 16 vCPUs (AMD EPYC).", "ωB97X-D3(BJ) saddle search and vibrations, and single points in four functionals, in PySCF (31 atoms): 5,863 s on 16 vCPUs (AMD EPYC)."]}